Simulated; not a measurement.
{"reaction": "RhCl3 + Si2H6 → Rh(SiH3)2Cl3", "what": "Oxidative addition in the gas: the metal inserts into the Si–SiH3 bond of Si2H6.", "about": "One reaction of two uncharged molecules in the gas. The first is a precursor for atomic layer or chemical vapour deposition, a fragment of one or the product of its earlier exchanges, and the other a co-reactant, etchant, by-product or radical that it may meet. Such reactions run where doses overlap, and are only analogues of those on a surface. The reaction was listed by rule, so the same pair may react faster in another way, and its molecules may never have been made. Each is taken as a monomer, though some, such as BH3 and many of Al's, dimerise. Formulas show which atoms are joined, and no multiple bonds.", "method": {"program": "PySCF 2.15.1, in Gaussian basis sets with density fitting. Elements beyond Kr have scalar-relativistic core potentials, and lighter ones no relativity.", "search": "The learned potential OrbMol-v2 searched each molecule's shapes, conformers and spins. It sought the path from random guesses with the bonds half made, and by drawing the free molecules together, and followed each saddle down on both sides. Isomers of one complex are taken to interconvert freely.", "structures": "The lowest few forms of each molecule and the lowest path's saddles were relaxed in ωB97X-D3(BJ), in def2-TZVP with def2-SVP on C and H. So were that path's intermediates, and the reactants' complex and the deepest one where the potential binds them by over 34 kJ/mol, in one whole spin. That functional also gave the harmonic vibrations (by finite differences), the dipoles, the Mayer bond orders and the Hirshfeld charges, whose free atoms are spherical, spin-restricted Hartree–Fock ones.", "energies": "Single points on those structures in def2-TZVPD, with no counterpoise correction. ωB97M-V is the main method, and each molecule has the spin that is lowest in it. Open shells are unrestricted, and so is a singlet saddle, pair's complex or molecule with a partly filled d shell, where ωB97X-D3(BJ) finds that lower. Those states were tested for stability only in that functional, from which the others start. The d⁰ molecules of Cr, Ru and Os were tested too, unless a doubt says otherwise, but are taken as open shells only where all four functionals prefer that by 8 kJ/mol or more, since exact exchange favours it. Other singlet molecules are restricted and untested. r²SCAN has no exact exchange, and usually puts barriers too low. Spin–orbit coupling is left out, but for the levels of free O, OH and halogen atoms, which are from separate first-order PBE0 runs in our DFT code.", "CCSD(T)": "On restricted Hartree–Fock orbitals with a frozen core, in def2-TZVPP, plus MP2's change on going to def2-QZVPP. It isn't extrapolated to a complete basis. Transition metals' outer s and p shells, and the d shells of Ga to Br and In to I, are correlated in these valence bases with no counterpoise correction, which overbinds their saddles and complexes (by up to 26 kJ/mol, or 39%, in a few tests in MP2).", "thermal_terms": "Ideal gases at 1 bar, of rigid rotors with unscaled harmonic vibrations, each in one conformer. The entropy of modes under about 100 cm⁻¹ is damped by Grimme's formula. All the methods share these terms.", "rates": "Transition-state theory from the free reactants over each saddle, with Eckart's tunnelling. That is in series with their meeting, as hard spheres 5 Å across, and with the products' parting, by detailed balance with such a meeting (or for a single product, with its falling apart at kT/h). They're forward rates, in the limit of high pressure, with any complex in a steady state. An error of 10 kJ/mol changes one eightfold at 300 °C. The shared entropies' error can be tenfold too, and isn't in the spread."}, "known_errors": ["Against measurements on small molecules, ωB97M-V missed three of our five marks. Its reaction enthalpies are off by 7 kJ/mol on average (8%) in 27 cases with no transition metal, which passed, and by 20 (24%) in 14 with one, which missed. Its 16 rates of abstraction are off threefold on average, which passed. Its 12 other rates are off twentyfold, and their changes between like cases by 106%, which missed. The worst are its only two of transition metals: Ti(NMe2)4 with NH3 is ten million times too slow, for no known reason, and Fe(CO)4 with H2, which changes spin, 20,000 times too fast. Its 20 activation energies are off by 7 kJ/mol (42%), which missed. In that order CCSD(T), which lacks that Ti case, is off by 6%, 16%, elevenfold, eightfold and 21%. Four more cases have no calculated rate. Nearly all the rates are of silanes and germanes, and none is of Mo, W, Ru, Rh or Ir, nor of an exchange between centres, a silylation, an addition to an oxo or a transfer of O.", "In 47 random cases with a rate, most of them small, a separate search from other random starts gave one over ten times higher in 1 (2%), by 300,000 times, and over ten times lower in 2.", "DFT refines only the potential's lowest saddle for a stage, unless that fails. "], "caution": "Some of these results are doubtful; see the notes after them.", "molecules": {"RhCl3": {"spin": "singlet", "other_spins_over_it_kJ_mol": {"triplet": {"ωB97M-V": 8.6, "PW6B95-D3(BJ)": -3.1, "PBE0-D3(BJ)": -10.5, "r²SCAN-D4": -22.6}, "quintet": {"ωB97M-V": 30.4, "PW6B95-D3(BJ)": 22.2, "PBE0-D3(BJ)": 11.1, "r²SCAN-D4": -10.9}}, "charges_e": ["Rh +0.47"], "dipole_D": 2.44, "symmetry_number": 3}, "Si2H6": {"spin": "singlet", "reacting_bonds": ["Si–Si 2.33 Å, order 0.95"], "charges_e": ["Si +0.20"], "dipole_D": 0.0, "symmetry_number": 6}, "Rh(SiH3)2Cl3": {"spin": "triplet", "reacting_bonds": ["Rh–Si 2.43 Å, order 0.72", "Rh–Si 2.38 Å, order 0.76"], "charges_e": ["Rh +0.35"], "dipole_D": 2.07, "symmetry_number": 1}}, "the_parted_bond_in_the_product": "Si–Si 3.02 Å, order 0.10", "reaction_enthalpy_at_298_K_kJ_mol": {"ωB97M-V": -109.2, "PW6B95-D3(BJ)": -116.2, "PBE0-D3(BJ)": -120.6, "r²SCAN-D4": -131.2, "CCSD(T)": -113.6, "range": "22.0 kJ/mol, 19% of their mean size", "signs": "agree"}, "of_which_zero_point_kJ_mol": 9.8, "reaction_entropy_at_298_K_J_mol_K": -152.2, "ωB97M-V_reaction_free_energy_at_1_bar_kJ_mol": {"100 °C": -51.7, "200 °C": -35.6, "300 °C": -19.5, "400 °C": -3.6}, "paths": [{"whole_spin": "singlet", "tries": 240, "path": "None was found, which doesn't show that the reaction is slow.", "lowest_complexes_found": [{"what": "the reactants' complex", "enthalpy_over_the_free_reactants_at_298_K_kJ_mol": {"ωB97M-V": -78.4, "PW6B95-D3(BJ)": -82.9, "PBE0-D3(BJ)": -88.7, "r²SCAN-D4": -92.2, "range": "13.8 kJ/mol, 16% of their mean size", "signs": "agree"}, "entropy_at_298_K_J_mol_K": -171.3, "parting": ["Si–Si 2.33 Å, order 0.93"], "forming": ["Rh–Si 4.07 Å, order 0.00", "Rh–Si 2.33 Å, order 0.59"], "other_bonds_between_the_two": ["Rh–H 1.81 Å, order 0.30", "Rh–H 1.81 Å, order 0.30"], "charge_on_the_first_reactants_atoms_e": -0.21}]}, {"whole_spin": "triplet", "tries": 192, "path": "The lowest found. A lower one may exist.", "stages": [{"no_saddle_in_DFT": "On the potential the free reactants can fall together into an intermediate with both the old and the new bonds with no barrier. ωB97X-D3(BJ) single points at 22 places on that approach, from -6 to -105 kJ/mol over those molecules in their lowest spins, rise by 4 kJ/mol, so there may be a barrier of up to about that, but a search from their top found no saddle of this reaction."}, {"saddle_between": "an intermediate with both the old and the new bonds and the product, by descents in DFT", "imaginary_mode_cm-1": "347i", "enthalpy_over_the_free_reactants_at_298_K_kJ_mol": {"ωB97M-V": -71.9, "PW6B95-D3(BJ)": -89.2, "PBE0-D3(BJ)": -99.5, "r²SCAN-D4": -120.0, "CCSD(T)": -77.9, "range": "48.1 kJ/mol, 52% of their mean size", "signs": "agree"}, "of_which_zero_point_kJ_mol": 4.4, "entropy_at_298_K_J_mol_K": -164.6, "parting": ["Si–Si 2.54 Å, order 0.48"], "forming": ["Rh–Si 2.36 Å, order 0.67", "Rh–Si 2.45 Å, order 0.65"], "other_bonds_between_the_two": ["Rh–H 2.02 Å, order 0.22"], "charge_on_the_first_reactants_atoms_e": -0.21, "spin_on_them": 1.7, "structure_Å": "Rh 0.00 0.00 0.00; Cl 2.11 0.15 -0.76; Cl 0.40 -1.56 1.57; Cl -2.10 0.48 0.64; Si -0.66 0.71 -2.15; H -2.07 0.94 -2.50; H 0.28 0.75 -3.29; H -0.22 1.71 -1.06; Si -0.66 -1.76 -1.57; H 0.58 -2.55 -1.63; H -1.12 -1.56 -2.99; H -1.79 -2.37 -0.84"}]}], "rates": {"whole_spin": "triplet", "caution": "Some of these results are doubtful; see the notes after them.", "°C": [100, 200, 300, 400], "log10_rate_constant_cm3_per_molecule_and_s": {"ωB97M-V": [-9.5, -9.4, -9.4, -9.5], "PW6B95-D3(BJ)": [-9.5, -9.4, -9.4, -9.4], "PBE0-D3(BJ)": [-9.5, -9.4, -9.4, -9.4], "r²SCAN-D4": [-9.5, -9.4, -9.4, -9.4], "CCSD(T)": [-9.5, -9.4, -9.4, -9.4], "range": [0.0, 0.0, 0.0, 0.1]}, "ωB97M-V_log10_chance_per_collision": [0.0, 0.0, 0.0, -0.1], "ωB97M-V_limited_at_300_°C_by": "the reactants' meeting, so this is only a ceiling, and the need to line up can make the real rate far lower", "ωB97M-V_tunnelling_factor_at_the_highest_saddle": [1.0, 1.0, 1.0, 1.0], "notes_on_the_results": {"caution": ["The singlet path has no rate, and may lie lower."]}}, "doubts": ["A single product has to lose its energy in collisions, so at a reactor's low pressure the rate can be far lower, or the product may fall apart in another way.", "Some of these results are doubtful; see the notes after them."], "notes_on_the_results": {"caution": ["No singlet minimum was found for Rh(SiH3)2Cl3. In ωB97X-D3(BJ) every such start rearranged, the best to a form at least 189 kJ/mol lower, in which a new Cl–Si bond has formed. So the values below are for a high-lying triplet, and not for what the pair would really form."], "doubts": ["RhCl3 is lower as a triplet in PW6B95-D3(BJ) (3 kJ/mol) and PBE0-D3(BJ) (10 kJ/mol) and r²SCAN-D4 (23 kJ/mol), but every method's values are for the singlet.", "RhCl3 is lower as a quintet in r²SCAN-D4 (11 kJ/mol), but every method's values are for the singlet.", "In ωB97X-D3(BJ) Rh(SiH3)2Cl3 has a singlet form at least 189 kJ/mol lower, in which a new Cl–Si bond has formed, so it may not last.", "A stage of the triplet path has no saddle in DFT, and its rate takes that stage to be no bottleneck.", "The rate is the triplet path's, which the reactants in their lowest spins can reach only by a change of spin. That crossing wasn't calculated, and can make it far slower.", "Its highest saddle lies below the free reactants in electronic energy, where transition-state theory overstates the rate.", "The singlet path has no rate, and may lie lower.", "In the product an atom bridges the metal and a Si (Si–Cl 2.57 Å, order 0.32), which its formula doesn't show."]}, "run_times": ["search over shapes, conformers and spins, with the learned potential OrbMol-v2, 3 runs (4 to 12 atoms): 16 to 83 s each on 4 vCPUs (AMD EPYC, Intel Xeon).", "ωB97X-D3(BJ) relaxations and vibrations, and single points in four functionals, in PySCF (4 atoms): 2,170 s on 16 vCPUs (AMD EPYC).", "ωB97X-D3(BJ) relaxations and vibrations, and single points in four functionals, in PySCF (8 atoms): 60 s on 4 vCPUs (AMD EPYC).", "ωB97X-D3(BJ) relaxations and vibrations, and single points in four functionals, in PySCF (12 atoms): 1,569 s on 8 vCPUs (AMD EPYC).", "search for a reaction's path, with the learned potential OrbMol-v2, 4 runs (12 atoms): 211 to 579 s each on 16 vCPUs (AMD EPYC, Intel Xeon).", "ωB97X-D3(BJ) relaxation of a complex, its vibrations, and single points in four functionals, in PySCF (12 atoms): 1,868 s on 8 vCPUs (AMD EPYC).", "ωB97X-D3(BJ) single points along a path, and a saddle search from its top, in PySCF (12 atoms): 7,536 s on 8 vCPUs (AMD EPYC).", "ωB97X-D3(BJ) saddle search and vibrations, and single points in four functionals, in PySCF (12 atoms): 3,311 s on 8 vCPUs (Intel Xeon).", "CCSD(T) in a triple-zeta basis, and MP2 in that and a quadruple-zeta one, in PySCF, 2 runs (12 atoms): 14,023 to 16,022 s each on 32 vCPUs (AMD EPYC, Intel Xeon).", "CCSD(T) in a triple-zeta basis, and MP2 in that and a quadruple-zeta one, in PySCF (4 atoms): 411 s on 8 vCPUs (AMD EPYC).", "CCSD(T) in a triple-zeta basis, and MP2 in that and a quadruple-zeta one, in PySCF (8 atoms): 59 s on 4 vCPUs (AMD EPYC)."]}